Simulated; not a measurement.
{"formula": "FrP5", "space_group": "Pmc2_1", "property": "relaxed structure and formation energy", "method": {"name": "r²SCAN+rVV10", "program": "dft", "known_error": "On compounds with a large volume per atom in our tests, it missed measured formation enthalpies by 0.06 eV per atom and volumes by 1.7% on average."}, "notes": ["The values with spin–orbit coupling rest on a further run, with no atom moved. All the others leave it out.", "The hull is built from a list of measured and predicted phases of these elements, in the same method. Most of those were relaxed by a learned potential and then loosely by DFT, which in a few left the potential's cell as it was.", "A label such as Fr1 counts that element's sites, in the structure's order.", "Rough estimates, from structures that learned potentials relaxed, put some other structures of this formula higher, and DFT didn't calculate them.", "Nearly all the compounds of Fr from which the hull is built are copies of like elements' compounds, so a missing competing phase is likelier than usual.", "Francium has no stable isotope, so this crystal is radioactive.", "The gap in r²SCAN+rVV10 is typically 20 to 30% too narrow, by our tests."], "structure": {"cell": {"a": 6.574, "b": 7.991, "c": 12.542}, "sites": [["Fr", "2a", 0, 0.0044, 0], ["Fr", "2b", 0.5, 0.1619, 0.3309], ["P", "2a", 0, 0.3641, 0.2739], ["P", "2a", 0, 0.3776, 0.8228], ["P", "2a", 0, 0.4108, 0.1057], ["P", "2b", 0.5, 0.2363, 0.9692], ["P", "2b", 0.5, 0.3841, 0.8221], ["P", "2b", 0.5, 0.412, 0.0984], ["P", "4c", 0.2459, 0.4053, 0.5742], ["P", "4c", 0.2492, 0.26, 0.7298]], "relaxed_in": "r²SCAN+rVV10", "before_relaxation": {"source": "a guess, made by putting other elements into another crystal's structure, with its cell estimated from like compounds, by learned potentials and a fit to DFT's volumes", "space_group": "Pmc2_1", "cell": {"a": 6.646, "b": 7.975, "c": 12.829}, "sites": [["Fr", "2a", 0, 0.0026, 0], ["Fr", "2b", 0.5, 0.1557, 0.3378], ["P", "2a", 0, 0.3469, 0.2811], ["P", "2a", 0, 0.3953, 0.8316], ["P", "2a", 0, 0.4004, 0.1169], ["P", "2b", 0.5, 0.2354, 0.9747], ["P", "2b", 0.5, 0.3953, 0.8344], ["P", "2b", 0.5, 0.4009, 0.1079], ["P", "4c", 0.2463, 0.4141, 0.589], ["P", "4c", 0.2486, 0.2738, 0.7424]]}}, "values": {"formation_energy_eV_per_atom": -0.305, "energy_above_hull_meV_per_atom": 1, "band_gap_eV": 1.61, "gap_is_direct": false, "least_direct_gap_eV": 1.63, "density_g_per_cm3": 3.81, "volume_Å3_per_atom": 27.45, "magnetic_order": "none", "formation_energy_with_spin_orbit_eV_per_atom": -0.307, "band_gap_with_spin_orbit_eV": 1.6, "least_direct_gap_with_spin_orbit_eV": 1.62, "dimensions_of_bonding": 3, "is_polar": true, "nearest_neighbours_Å": {"P–P": 2.14, "Fr–P": 3.51}, "neighbours": {"Fr1 and Fr2": "9 P at 3.51 to 4.09 Å [more P from 4.28 Å]", "P1 and P4": "2 P at 2.14 to 2.19 Å (97 to 106° apart) and 3 Fr at 3.62 to 4.09 Å", "P2, P3 and P6": "3 P at 2.14 to 2.24 Å and 1 Fr at 3.51 to 3.72 Å", "P5": "3 P (1 at 2.19 and 2 at 2.25 Å) and 1 Fr at 3.63 Å", "P7 and P8": "3 P at 2.22 to 2.27 Å and 2 Fr at 3.77 to 3.99 Å"}, "lowest_mixture_of_other_formulas": [{"formula": "FrP7", "space_group": "Pbcm", "share_of_atoms": 0.762, "formation_energy_eV_per_atom": -0.242, "structure_is_by_analogy": true}, {"formula": "Fr3P7", "space_group": "P4_1", "share_of_atoms": 0.238, "formation_energy_eV_per_atom": -0.51, "structure_is_by_analogy": true}], "energy_above_that_mixture_meV_per_atom": 1}, "notes_on_the_results": {"notes": ["DFT reaches this structure both by itself and after a learned potential has taken the relaxation's first steps. No distortion of lower symmetry was looked for, except any that an order of spins or orbitals brings, so the crystal may be unstable against one.", "The formation energy is relative to bcc Fr (a calculated form, as the solid has never been made) and black P (measured enthalpies usually start from red P or else from white P, which lies higher).", "The relaxed crystal is itself among the listed phases, one built by analogy with a form of CsP₅.", "No moments survive from a start with parallel spins.", "The band gap is indirect, from a point near k = (0, 0.32, 0.38) to the zone-boundary point k = (0.5, 0, 0). The least direct gap lies at a point near k = (0.43, 0, 0). Here k is in the reciprocal axes of the conventional cell."]}, "run_times": {"relaxation_and_ground_state": ["The learned potential PET-MAD, first guess at the structure, which DFT may not use (24 atoms): 14 s on 4 vCPUs (AMD EPYC).", "r²SCAN+rVV10 single point, 3 runs (24 atoms): from 36 s (72 k-points) to 1.7 min (18 k-points, spin-polarised) on 16 vCPUs, summing to 3.1 min.", "r²SCAN+rVV10 single point (24 atoms, 12 k-points): 76 s on 4 vCPUs (Intel Xeon).", "r²SCAN+rVV10 relaxation, 2 runs (24 atoms): 2.4 min (18 k-points, 11 steps) and 2.5 min (12 k-points, 9 steps) on 16 vCPUs.", "r²SCAN+rVV10 single point with band energies, 4 runs (24 atoms, 18 k-points): from 34 s (bands at 10 k-points) to 53 s (bands at 30 k-points) on 16 vCPUs (Intel Xeon), summing to 3.1 min.", "r²SCAN+rVV10+SOC single point with band energies (24 atoms, 12 k-points, bands at 13 k-points): 2.9 min on 16 vCPUs (Intel Xeon).", "Together these used 3.8 vCPU-hours."]}}